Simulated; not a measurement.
{"series": "Local modes of N_O–v_O in hafnon, HfSiO₄, by charge", "what_changes": "the charge", "about": "These values are gathered from the members' own records, and the series may have further members that aren't given here. A pair of members is compared in the methods that have both. The methods disagree on it if two put it in opposite orders, each by more than any stated margin, and it's otherwise too close to tell if one is within that margin. Signs are counted likewise. A percentage is null where the mean size is within the margin. Agreement between methods doesn't show that they're right.", "quantities": [{"quantity": "the harmonic wavenumber of the highest local vibrational mode of the defect's light atoms and their neighbours, in cm⁻¹", "methods_and_checks": ["Plane-wave PAW DFT in VASP, by finite displacements, in cells of 64 to 224 sites. Each method relaxes the defect itself, on one fixed lattice. A mode counts as local only outside the host's phonon bands, so a defect with none may still vibrate faster than one whose mode lies in a gap between them. Another method's value is for the mode that is highest in r²SCAN, though it may not be that method's own highest. It's r²SCAN's value times their ratio, which may be from a smaller cell or fewer k-points. A small v is a vacancy. For modes of heavier atoms, r²SCAN passed a check against 45 measured lines in semiconductors, with none in an oxide. It found no mode for one. Its harmonic values of the rest were 2.0% off on average and 9% at worst, and its changes between defects in one host were 8% off, with the right sign in 269 of the 270 that were over 3%. HSE06 was about 2% off, and PBEsol and RPBE 3 to 4% too low."], "members": [{"member": "+2", "note": "In r²SCAN it lies in the gap between the host's phonon bands, from 681 to 877 cm⁻¹. The light atom with the largest share is N (67%), which is nearest to Si at 1.76 Å and Hf at 2.17 Å.", "r²SCAN": 815.0, "HSE06": 813.0, "PBEsol": 802.0, "RPBE": 825.0}, {"member": "+3", "note": "In r²SCAN it lies in the gap between the host's phonon bands, from 681 to 877 cm⁻¹. The light atom with the largest share is N (29%), which is nearest to O at 1.57 Å and Si at 1.81 Å.", "r²SCAN": 772.0, "HSE06": 830.0, "PBEsol": 777.0, "RPBE": 755.0}], "agreement": {"margin": 10.0, "all methods": {"on_each_member's_sign": {"agree": 2, "disagree": 0}, "on_each_pair's_order": {"agree": 0, "disagree": 1}}, "HSE06 against r²SCAN": {"on_each_member's_sign": {"agree": 2, "disagree": 0}, "on_each_pair's_order": {"agree": 0, "disagree": 1}, "mean_difference": 28.0, "mean_absolute_difference_as_percent_of_the_mean_size": 3.8, "mean_absolute_difference_in_changes_between_members_as_percent_of_their_mean_size": 139.5}, "PBEsol against r²SCAN": {"on_each_member's_sign": {"agree": 2, "disagree": 0}, "on_each_pair's_order": {"agree": 1, "disagree": 0}, "mean_difference": -4.0, "mean_absolute_difference_as_percent_of_the_mean_size": 1.1, "mean_absolute_difference_in_changes_between_members_as_percent_of_their_mean_size": 41.9}, "RPBE against r²SCAN": {"on_each_member's_sign": {"agree": 2, "disagree": 0}, "on_each_pair's_order": {"agree": 1, "disagree": 0}, "mean_difference": -3.5, "mean_absolute_difference_as_percent_of_the_mean_size": 1.7, "mean_absolute_difference_in_changes_between_members_as_percent_of_their_mean_size": 62.8}}}]}